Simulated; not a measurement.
{"title": "F dissolved in Mo, between its sites and at its vacancies", "series": ["F in elemental metals, at vacancies", "F in elemental metals, between the sites", "Light impurities in Mo, at vacancies", "Light impurities in Mo, between the sites"], "method": "Plane-wave PAW DFT in VASP 6.6.1, in a neutral periodic cell of the ideal crystal, of fixed size, with no spin–orbit coupling. The supercells have no spin, though PBEsol tested the guest's main structures for a moment. The learned potentials PET-MAD-S 1.6 and PET-OMAD-S 1.0 proposed structures and shaped the optimiser's steps, and give none of the values. r²SCAN relaxed them with quicker settings: a coarse 2×2×2 k-mesh, a smearing of 0.2 eV, a cutoff of 400 eV, and softer PAW datasets, some with fewer semicore shells. Those also gave the guest's force constants, by central differences with the host held still. Its final energies are single points at 500 eV, with the recommended or harder datasets, on a 5×5×5 mesh in the coarse mesh's density (Harris's energy), extrapolated from a smearing of 0.1 eV to none. For those each structure was given any symmetry that it had within 0.1 Å, and stretched to those datasets' lattice, which was relaxed at 800 eV. r²SCAN+rVV10, PBEsol and RPBE gave single points at those structures on the coarse mesh, stretched to each one's own lattice (for r²SCAN+rVV10 only to first order, by the pressure), and take r²SCAN's correction for the mesh and its force constants. Each relaxed its own gases and elements.", "search": "Each potential relaxed the guest from starts all over the crystal and within 2.8 Å of each vacancy, and shook the lowest forms. r²SCAN screened the unlike low ones by single points, and relaxed the likeliest. A lower form can be missed, and the guest meets no other defect or guest. Twenty random cases were searched again, harder and from another seed but with the same potentials. They gave no lower interstitial, and one trap that was 0.04 eV lower. ", "definitions": "A solution energy is that of putting one guest atom in the crystal, in the lowest form found, and is positive where that costs energy. It's static unless it has the zero-point energies, of the guest and the gas alone. At a vacancy the guest may take the empty site or lie beside it, and the removed atom joins the host. A binding energy is that gained when an interstitial guest meets a vacancy that is already there. A solubility is the guests per host atom in equilibrium with 1 bar of each named gas, for an ideal gas and guests that don't meet. Above about −2 it only says how far the guest's activity must fall for the solution to be dilute, and any compound that the guest forms with the host would cap it. Values at a temperature count the guest's own harmonic vibrations and its equivalent places, but not the host's vibrations, expansion, melting or changes of phase, which can be worth a decade or two. A relaxation volume is the defect's swelling of the crystal at a fixed shape: the rise in the cell's pressure times its volume, over the bulk modulus for an even scaling of the perfect crystal. A free crystal's can differ much where the crystal is anisotropic or its atoms shift under pressure, and a small one even in sign. The strain energy is roughly what the even swelling would release, and hasn't been taken off.", "known_errors": "We found no sound measurement for this sort of guest and host, so these values are unchecked. In tests, a still finer mesh moved solution and binding energies by up to 0.07 eV (6%) in eight cases, harder datasets at 600 eV by up to 0.04 eV (1%) in six, and a self-consistent density moved five solution energies by up to 0.03 eV (1%). Seventeen metals' vacancies were within 3% of a second program's. The fine mesh's own correction can be 0.6 eV (20 to 60%), so the other methods, which borrow it, aren't wholly independent. The cell's size wasn't tested. Relaxation volumes come from the coarse mesh, and were up to 12% off for five interstitials, and probably about 20% for copper's vacancy, though one doubtful test gave 50%.", "host": {"name": "Mo", "structure": "body-centred cubic", "space_group": "Im-3m (229)", "r²SCAN lattice constants, Å": [3.156, 3.156, 3.156], "r²SCAN bulk modulus, under a uniform stretch with no relaxation, GPa": 270, "supercell": "108 sites, about 13 Å or more from their images"}, "forms": {"as an interstitial": {"solution energy, eV": {"from F₂ gas": {"static": {"r²SCAN": 1.43, "r²SCAN+rVV10": 1.4, "PBEsol": 1.68, "RPBE": 1.98}, "with zero-point energies": {"r²SCAN": 1.49, "r²SCAN+rVV10": 1.46, "PBEsol": 1.73, "RPBE": 2.04}}, "from HF, leaving H₂": {"static": {"r²SCAN": 4.25, "r²SCAN+rVV10": 4.22, "PBEsol": 4.48, "RPBE": 4.68}, "with zero-point energies": {"r²SCAN": 4.23, "r²SCAN+rVV10": 4.2, "PBEsol": 4.45, "RPBE": 4.66}}}, "agreement": "r²SCAN, r²SCAN+rVV10, PBEsol and RPBE put the static solution energy from F₂ gas from 1.40 to 1.98 eV, a spread of 41% of r²SCAN's value.", "log₁₀ of the solubility in this form": {"under F₂": {"100 °C": {"r²SCAN": -23.7, "r²SCAN+rVV10": -23.3, "PBEsol": -27.1, "RPBE": -31.2}, "400 °C": {"r²SCAN": -14.9, "r²SCAN+rVV10": -14.7, "PBEsol": -16.7, "RPBE": -19.1}, "800 °C": {"r²SCAN": -10.7, "r²SCAN+rVV10": -10.6, "PBEsol": -11.9, "RPBE": -13.4}}, "under HF and H₂": {"100 °C": {"r²SCAN": -61.1, "r²SCAN+rVV10": -60.7, "PBEsol": -64.2, "RPBE": -67.0}, "400 °C": {"r²SCAN": -35.8, "r²SCAN+rVV10": -35.5, "PBEsol": -37.5, "RPBE": -39.0}, "800 °C": {"r²SCAN": -23.9, "r²SCAN+rVV10": -23.8, "PBEsol": -25.0, "RPBE": -26.0}}}, "r²SCAN's lowest form": {"form": "The guest lies 1.76 Å from the nearest site, which is one of Mo.", "guest's nearest atoms' distances, Å": {"Mo": [2.03, 2.03, 2.03, 2.03]}, "guest's Bader charge, e": -0.82, "guest's Bader volume, Å³": 7.3, "quanta of the guest's vibrations, meV": [43, 67, 67], "relaxation volume, Å³": 11.5, "strain energy of the fixed cell, eV": 0.07, "atoms around the guest (x y z from it, Å)": "Mo 0.00 -1.82 -0.90; Mo -1.82 0.00 0.90; Mo 0.00 1.82 -0.90; Mo 1.82 0.00 0.90; Mo 0.00 1.61 2.42; Mo 0.00 -1.60 2.42; Mo 1.60 0.00 -2.42; Mo -1.60 0.00 -2.42"}}, "at a vacancy": {"lone vacancy's formation energy, eV": {"r²SCAN": 3.09, "r²SCAN+rVV10": 3.22, "PBEsol": 2.96, "RPBE": 2.77}, "solution energy, with the making of the vacancy, eV": {"from F₂ gas": {"static": {"r²SCAN": 1.05, "r²SCAN+rVV10": 1.07, "PBEsol": 1.2, "RPBE": 1.42}, "with zero-point energies": {"r²SCAN": 1.06, "r²SCAN+rVV10": 1.08, "PBEsol": 1.21, "RPBE": 1.44}}, "from HF, leaving H₂": {"static": {"r²SCAN": 3.87, "r²SCAN+rVV10": 3.89, "PBEsol": 4.0, "RPBE": 4.12}, "with zero-point energies": {"r²SCAN": 3.8, "r²SCAN+rVV10": 3.82, "PBEsol": 3.93, "RPBE": 4.05}}}, "binding energy, eV": {"static": {"r²SCAN": 3.47, "r²SCAN+rVV10": 3.56, "PBEsol": 3.44, "RPBE": 3.33}, "with zero-point energies": {"r²SCAN": 3.51, "r²SCAN+rVV10": 3.6, "PBEsol": 3.48, "RPBE": 3.38}}, "agreement": "r²SCAN, r²SCAN+rVV10, PBEsol and RPBE put the static binding energy from 3.33 to 3.56 eV, a spread of 7% of r²SCAN's value.", "log₁₀ of the vacancies per host atom that would trap half of the guests": {"100 °C": {"r²SCAN": -47.9, "r²SCAN+rVV10": -49.1, "PBEsol": -47.5, "RPBE": -46.0}, "400 °C": {"r²SCAN": -26.9, "r²SCAN+rVV10": -27.6, "PBEsol": -26.7, "RPBE": -25.9}, "800 °C": {"r²SCAN": -17.2, "r²SCAN+rVV10": -17.7, "PBEsol": -17.1, "RPBE": -16.6}}, "log₁₀ of the solubility in this form, with vacancies in equilibrium": {"under F₂": {"100 °C": {"r²SCAN": -17.5, "r²SCAN+rVV10": -17.8, "PBEsol": -19.6, "RPBE": -22.6}, "400 °C": {"r²SCAN": -11.1, "r²SCAN+rVV10": -11.2, "PBEsol": -12.2, "RPBE": -13.9}, "800 °C": {"r²SCAN": -8.0, "r²SCAN+rVV10": -8.1, "PBEsol": -8.7, "RPBE": -9.8}}, "under HF and H₂": {"100 °C": {"r²SCAN": -54.9, "r²SCAN+rVV10": -55.1, "PBEsol": -56.7, "RPBE": -58.3}, "400 °C": {"r²SCAN": -32.0, "r²SCAN+rVV10": -32.1, "PBEsol": -32.9, "RPBE": -33.9}, "800 °C": {"r²SCAN": -21.2, "r²SCAN+rVV10": -21.3, "PBEsol": -21.8, "RPBE": -22.4}}}, "in r²SCAN": {"form": "The guest lies 1.07 Å from the nearest site, which is one of Mo. Site with no atom of its own within 0.7 Å: Mo (1.1 Å from the guest).", "guest's nearest atoms' distances, Å": {"Mo": [2.17, 2.33, 2.33, 2.33, 2.33]}, "guest's Bader charge, e": -0.79, "guest's Bader volume, Å³": 9.2, "quanta of the guest's vibrations, meV": [24, 24, 41], "relaxation volume, Å³": -2.1, "strain energy of the fixed cell, eV": 0.0, "atoms around the guest (x y z from it, Å)": "Mo 0.00 0.00 -2.17; Mo -1.61 -1.61 -0.47; Mo 1.61 1.61 -0.47; Mo 1.61 -1.61 -0.47; Mo -1.61 1.61 -0.47; Mo 0.00 -3.17 1.09; Mo -3.17 0.00 1.09; Mo 3.17 0.00 1.09; Mo 0.00 3.17 1.09; Mo 1.58 -1.58 2.64; Mo -1.58 1.58 2.64; Mo -1.58 -1.58 2.64; Mo 1.58 1.58 2.64"}}}, "run_times": ["a perfect crystal, relaxed in r²SCAN in VASP, 3 runs (1 atoms): 62 to 124 s each on 32 vCPUs (AMD EPYC).", "a perfect crystal, relaxed in PBEsol in VASP, 2 runs (1 atoms): 40 to 48 s each on 32 vCPUs (AMD EPYC).", "a perfect crystal, relaxed in RPBE in VASP, 2 runs (1 atoms): 36 to 49 s each on 32 vCPUs (AMD EPYC).", "a perfect crystal, relaxed in r²SCAN+rVV10 in VASP, 2 runs (1 atoms): 50 to 160 s each on 32 vCPUs (AMD EPYC).", "a reference gas, relaxed in r²SCAN in VASP, with its vibrations, 3 runs (2 atoms): 197 to 355 s each on 16 vCPUs (AMD EPYC, Intel Xeon).", "a reference gas, relaxed in PBEsol in VASP, with its vibrations, 3 runs (2 atoms): 142 to 195 s each on 16 vCPUs (AMD EPYC, Intel Xeon).", "a reference gas, relaxed in RPBE in VASP, with its vibrations, 3 runs (2 atoms): 90 to 153 s each on 16 vCPUs (AMD EPYC).", "a reference gas, relaxed in r²SCAN+rVV10 in VASP, with its vibrations, 3 runs (2 atoms): 550 to 829 s each on 16 vCPUs (AMD EPYC).", "single points in r²SCAN and r²SCAN+rVV10 in VASP, with Bader charges by critic2, and r²SCAN's levels on the fine mesh, 5 runs (107 to 109 atoms): 3,813 to 8,632 s each on 32 vCPUs (AMD EPYC, Intel Xeon).", "a PBEsol single point in VASP, on the coarse mesh, 5 runs (107 to 109 atoms): 1,063 to 1,900 s each on 16 vCPUs (AMD EPYC).", "a RPBE single point in VASP, on the coarse mesh, 5 runs (107 to 109 atoms): 1,213 to 2,016 s each on 16 vCPUs (AMD EPYC).", "a search for forms and paths with the learned potential PET-MAD-S 1.6, which only proposes structures (109 atoms): 1,071 s on 8 vCPUs (AMD EPYC).", "a search for forms and paths with the learned potential PET-OMAD-S 1.0, which only proposes structures (109 atoms): 1,138 s on 8 vCPUs (AMD EPYC).", "the choice of the next runs, with any further paths from the learned potential PET-MAD-S 1.6, 3 runs: 2 to 3 s each on 4 vCPUs (AMD EPYC, Intel Xeon).", "a r²SCAN single point in VASP, to screen a proposed structure, 5 runs (107 to 109 atoms): 1,168 to 2,896 s each on 16 vCPUs (AMD EPYC, Intel Xeon).", "a r²SCAN relaxation in VASP, with the guest's force constants, 2 runs (108 to 109 atoms): 4,242 to 5,522 s each on 32 vCPUs (AMD EPYC).", "a r²SCAN search for a saddle in VASP, with the guest's force constants and a descent to its ends (109 atoms): 7,842 s on 32 vCPUs (Intel Xeon).", "PBEsol single points in VASP, with and without spin, 3 runs (108 to 109 atoms): 2,767 to 5,646 s each on 16 vCPUs (AMD EPYC, Intel Xeon).", "a search for single sites' forms with the learned potential PET-MAD-S 1.6, which only proposes structures (107 atoms): 190 s on 4 vCPUs (AMD EPYC).", "a search for single sites' forms with the learned potential PET-OMat-S 1.0, which only proposes structures (107 atoms): 145 s on 4 vCPUs (AMD EPYC).", "a r²SCAN relaxation in VASP (107 atoms): 2,595 s on 32 vCPUs (AMD EPYC).", "a search for the guest's forms at a vacancy with the learned potential PET-MAD-S 1.6, which only proposes structures (108 atoms): 183 s on 8 vCPUs (AMD EPYC).", "a search for the guest's forms at a vacancy with the learned potential PET-OMAD-S 1.0, which only proposes structures (108 atoms): 198 s on 8 vCPUs (AMD EPYC)."]}